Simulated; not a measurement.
{"material": "R32 Ga₇Te₁₀(01-12) on F-43m CdSe(110)", "family": "junctions of semiconductors and insulators", "design": {"substrate": "CdSe F-43m", "film": "Ga7Te10", "fit": 1}, "method": "One abrupt interface between two stoichiometric slabs in vacuum, at 0 K, with the film strained to the substrate. Indices are on the axes of each space group's standard setting. Each crystal was relaxed beforehand in r²SCAN+rVV10 in VASP. The learned potential PET-MAD ranked its faces and endings, and with D3 chose the arrangement, and but for magnetic metals and some other magnets set the film's thinning and inner displacements and each slab's far face, which DFT holds as they are. r²SCAN+rVV10 in our DFT code (PAW, 480 eV, dipole correction) relaxed up to 6 Å on each side of the interface, and the same atoms of each slab alone, for up to three pairs of endings. The values are those of the pair with the highest work of separation less the cost of its two cuts, which is the potential's less what the bare slabs gain in DFT. Band edges are those of the unstrained bulk crystals in HSE06, plus any spin–orbit shift from r²SCAN in VASP, lined up by the atoms' potentials in each slab's middle, and followed to the interface along any field there.", "check_against_measurements": {"summary": "The valence offsets were compared with published measurements on 103 pairs, whatever face was measured, and the conduction offsets on 40, many of them derived from measured gaps. They were 0.91 and 0.93 eV off (root mean square). Half of the valence offsets were within 0.38 eV, but 19 missed by over 1 eV, and the worst by 3.9 eV. Sorted afterwards, those with a face that is said to be made neutral by a partly filled plane, or with a warning of a field, did no better than predicting no change, and those with a gap of over 6 eV were about 1.2 eV off. The work and the dipole are unchecked. About a fifth of the library was added after this comparison: most of its magnets, ordered alloys and semimetals, every crystal of over 24 atoms, and those with Pr, Nd or a noble gas.", "properties": {"valence offset": {"bar": "missed, with a mean error in a change of 0.92 eV, against a bar of 0.35 and 1.76 for predicting no change", "least_change_taken_as_resolved": "0.95 eV"}, "conduction offset": {"bar": "missed, with a mean error in a change of 0.70 eV, against a bar of 0.35 and 1.42 for predicting no change", "least_change_taken_as_resolved": "0.95 eV"}}}, "known_limit": "Our DFT code often warns that a k-mesh, which is shifted off Γ, lacks the crystal's symmetry. For 107 bulk crystals with that warning, the HSE06 gaps were within 0.1 eV of VASP's. Its effect on the slabs is untested.", "warnings": ["Only those faces of Ga₇Te₁₀ that have small cells were tried, so it may have one of lower energy.", "Nothing tests how far the two crystals would react in time, or whether this interface could be grown. Other faces, endings or oxygen contents can give very different values."], "caution": "Some of these results are doubtful; see the notes after them.", "substrate": {"formula": "CdSe", "space_group": "F-43m", "lattice_lengths_A": [6.111, 6.111, 6.111], "face": "(110)", "cells_in_the_ending": 1, "outer_planes_before_relaxing": "CdSe, CdSe at 2.2 Å", "on_the_relaxed_bare_face": "each element's outermost atom lies at a depth of 0.0 Å for Se and 0.7 Å for Cd", "hse06_gap_eV": 1.39, "r2scan_rvv10_gap_without_spin_orbit_coupling_eV": 1.01, "spin_orbit_coupling_included": true, "bare_ionisation_energy_eV": 6.19, "bare_electron_affinity_eV": 4.8}, "film": {"formula": "Ga7Te10", "space_group": "R32", "lattice_lengths_A": [14.383, 14.383, 17.891], "face": "(01-12)", "cells_in_the_ending": 1, "outer_planes_before_relaxing": "Te, Ga₂Te at 0.7 Å, GaTe at 1.1 Å, Te₂ at 1.6 Å (the cut goes through a plane of Te₂, and leaves it partly filled, with Te)", "on_the_relaxed_bare_face": "each element's outermost atom lies at a depth of 0.0 Å for Te and 1.3 Å for Ga", "note": "The lattice lengths are the unstrained crystal's, and the bare levels the strained film's.", "hse06_gap_eV": 1.49, "r2scan_rvv10_gap_without_spin_orbit_coupling_eV": 1.15, "spin_orbit_coupling_included": true, "bare_ionisation_energy_eV": 5.67, "bare_electron_affinity_eV": 4.18}, "fit": "1 cell of Ga₇Te₁₀(01-12) on 6 of CdSe(110), with [01-1-1] along [1-1-1], in 158.4 Å² and 268 atoms; the film is strained by +4.1% and +3.5% in the plane and −1.7% along its normal", "values": {"valence_offset_eV": 0.76, "conduction_offset_eV": 0.86, "work_of_separation_J_per_m2": 0.42, "shortest_distance_across_A": 2.44, "interface_dipole_eV": 0.24, "alignment": "staggered (type II), with the lower conduction edge in CdSe and the higher valence edge in Ga₇Te₁₀"}, "standard_errors": {"valence_offset_eV": 0.2, "conduction_offset_eV": 0.2, "interface_dipole_eV": 0.2}, "definitions": {"valence_offset_eV": "The film's valence edge less the substrate's.", "conduction_offset_eV": "The film's conduction edge less the substrate's.", "work_of_separation_J_per_m2": "The energy to part the interface into two relaxed slabs, with the film still strained.", "shortest_distance_across_A": "The shortest distance between an atom of the substrate and one of the film.", "interface_dipole_eV": "How far joining raises the film's levels against the substrate's, from where a common vacuum level puts them.", "standard_errors": "Rough allowances for tied endings, a field in a slab, charge in r²SCAN's bands or a semimetal's gap on the k-mesh. They aren't statistical, and leave out the method's own error."}, "search": ["the learned potential PET-MAD, with D3's dispersion, relaxed 32 placings, and has a work of separation of 0.42 J/m² for this one", "CdSe ends, before relaxing and in one cell of its face, in CdSe, CdSe at 2.2 Å", "Ga₇Te₁₀ ends, before relaxing and in one cell of its face, in Te, Ga₂Te at 0.7 Å, GaTe at 1.1 Å, Te₂ at 1.6 Å (the cut goes through a plane of Te₂, and leaves it partly filled, with Te)", "Ga₇Te₁₀ is chiral, and the search may have laid it in either hand"], "other_endings": [], "bonding": "shortest distance across 2.44 Å (Ga–Se, the film's atom first); contacts within 1.17 times their covalent radii and 0.7 Å of both atoms' shortest: Ga–Se 2.5 per nm² at 2.44–2.62 Å, Te–Cd 2.5 per nm² at 2.81–3.11 Å", "structure": {"cell_A": [[8.642, 6.111, 0.0], [-8.642, 12.222, 0.0], [0.0, 0.0, 64.8]], "symbols": "Cd Se Cd Se Cd Se Cd Se Cd Se Cd Se Cd Se Cd Se Cd Se Cd Se Cd Se Cd Se Cd Se Cd Se Cd Se Cd Se Cd Se Cd Se Cd Se Cd Se Cd Se Cd Se Cd Se Cd Se Cd Se Cd Se Cd Se Cd Se Cd Se Cd Se Cd Se Cd Se Cd Se Cd Se Cd Se Cd Se Cd Se Cd Se Cd Se Cd Se Cd Se Cd Se Cd Se Cd Se Cd Se Cd Se Cd Se Cd Se Cd Se Cd Se Cd Se Cd Se Cd Se Cd Se Cd Se Cd Se Cd Se Cd Se Cd Se Cd Se Cd Se Cd Se Cd Se Cd Se Cd Se Cd Se Te Ga Ga Te Ga Te Te Te Te Ga Te Te Te Ga Te Ga Ga Ga Ga Te Ga Te Te Te Ga Te Te Te Te Ga Te Ga Ga Te Te Ga Ga Te Ga Te Te Te Te Ga Te Te Te Ga Te Ga Ga Ga Ga Te Ga Te Te Te Ga Te Te Te Te Ga Te Ga Ga Te Te Ga Ga Te Ga Te Te Te Te Ga Te Te Te Ga Te Ga Ga Ga Ga Te Ga Te Te Te Ga Te Te Te Te Ga Te Ga Ga Te Te Ga Ga Te Ga Te Te Te Te Ga Te Te Te Ga Te Ga Ga Ga Ga Te Ga Te Te Te Ga Te Te Te Te Ga Te Ga Ga Te", "substrate_atoms": 132, "positions_from_the_learned_potential_A": [[-4.32, 6.59, 7.42], [-2.15, 7.8, 6.68], [-2.16, 9.18, 8.91], [-4.32, 10.71, 9.08], [-4.32, 6.15, 11.23], [-2.16, 7.68, 11.14], [-2.16, 9.17, 13.34], [-4.32, 10.69, 13.34], [4.32, 12.22, 15.5], [-2.16, 7.64, 15.5], [-2.16, 9.17, 17.66], [-4.32, 10.69, 17.66], [4.32, 12.22, 19.82], [-2.16, 7.64, 19.82], [-2.16, 9.17, 21.98], [-4.32, 10.69, 21.98], [4.38, 12.12, 24.18], [-2.12, 7.55, 24.07], [-2.29, 9.34, 25.96], [-4.38, 10.84, 26.15], [-4.63, 6.61, 28.51], [-2.17, 7.87, 28.17], [-4.32, 12.7, 7.42], [-2.15, 13.91, 6.68], [-2.16, 15.29, 8.91], [4.32, 4.6, 9.08], [-4.32, 12.26, 11.23], [-2.16, 13.8, 11.14], [-2.16, 15.28, 13.34], [4.32, 4.58, 13.34], [-4.32, 12.22, 15.5], [-2.16, 13.75, 15.5], [-2.16, 15.28, 17.66], [4.32, 4.58, 17.66], [-4.32, 12.22, 19.82], [-2.16, 13.75, 19.82], [-2.16, 15.28, 21.98], [4.32, 4.58, 21.98], [-4.34, 12.35, 24.01], [-2.17, 13.83, 24.26], [-2.29, 15.32, 26.55], [4.16, 4.49, 26.15], [-4.44, 12.04, 28.56], [-2.36, 13.83, 28.88], [0.0, 0.48, 7.42], [2.17, 1.69, 6.68], [2.17, 3.07, 8.91], [0.0, 4.6, 9.08], [0.01, 0.04, 11.23], [2.16, 1.57, 11.14], [2.16, 3.06, 13.34], [-0.0, 4.58, 13.34], [0.0, 0.0, 15.5], [-6.48, 13.75, 15.5], [2.16, 3.06, 17.66], [-0.0, 4.58, 17.66], [-0.0, 0.0, 19.82], [2.16, 1.53, 19.82], [2.16, 3.06, 21.98], [-0.0, 4.58, 21.98], [8.46, 6.14, 24.07], [2.04, 1.49, 24.08], [2.13, 2.84, 26.31], [0.07, 4.62, 26.51], [-8.15, 12.15, 27.84], [2.24, 1.61, 28.57], [0.0, 6.59, 7.42], [2.17, 7.8, 6.68], [2.17, 9.18, 8.91], [0.0, 10.71, 9.08], [0.01, 6.15, 11.23], [2.16, 7.68, 11.14], [2.16, 9.17, 13.34], [0.0, 10.69, 13.34], [0.0, 6.11, 15.5], [2.16, 7.64, 15.5], [2.16, 9.17, 17.66], [0.0, 10.69, 17.66], [0.0, 6.11, 19.82], [2.16, 7.64, 19.82], [2.16, 9.17, 21.98], [0.0, 10.69, 21.98], [0.07, 6.03, 24.2], [2.15, 7.7, 24.25], [2.28, 9.29, 26.37], [-0.02, 10.67, 26.26], [0.07, 6.55, 28.28], [2.34, 7.9, 28.75], [0.0, 12.7, 7.42], [2.17, 13.91, 6.68], [-6.48, 9.18, 8.91], [0.0, 16.82, 9.08], [0.01, 12.26, 11.23], [2.16, 13.8, 11.14], [2.16, 15.28, 13.34], [-0.0, 16.8, 13.34], [0.0, 12.22, 15.5], [2.16, 13.75, 15.5], [2.16, 15.28, 17.66], [-0.0, 16.8, 17.66], [0.0, 12.22, 19.82], [2.16, 13.75, 19.82], [2.16, 15.28, 21.98], [-0.0, 16.8, 21.98], [-0.04, 12.26, 24.09], [2.22, 13.62, 24.02], [-6.37, 9.1, 26.07], [-0.02, 16.57, 26.0], [-0.19, 12.63, 27.92], [1.79, 14.12, 28.36], [4.33, 6.59, 7.42], [6.49, 7.8, 6.68], [-2.16, 3.07, 8.91], [4.32, 10.71, 9.08], [4.33, 6.15, 11.23], [6.49, 7.68, 11.14], [-2.16, 3.06, 13.34], [4.32, 10.69, 13.34], [4.32, 6.11, 15.5], [6.48, 7.64, 15.5], [-2.16, 3.06, 17.66], [4.32, 10.69, 17.66], [4.32, 6.11, 19.82], [6.48, 7.64, 19.82], [-2.16, 3.06, 21.98], [4.32, 10.69, 21.98], [4.34, 6.19, 24.08], [6.43, 7.8, 24.23], [-2.16, 3.15, 26.55], [4.38, 10.86, 26.54], [4.03, 5.84, 28.34], [6.52, 6.9, 27.77], [-0.86, 14.18, 58.12], [4.08, 4.68, 56.96], [-4.3, 8.42, 57.24], [1.74, 5.87, 57.25], [1.79, 8.37, 56.4], [-4.92, 14.38, 56.94], [-0.27, 9.74, 56.83], [-2.53, 5.98, 56.44], [6.21, 5.91, 56.53], [-0.97, 15.94, 56.36], [-7.25, 10.99, 55.79], [2.11, 13.03, 55.73], [-0.33, 2.84, 55.2], [-1.62, 8.11, 55.26], [3.79, 9.0, 54.9], [1.14, 4.91, 54.75], [4.17, 11.74, 54.7], [-4.25, 14.68, 54.46], [-5.98, 9.08, 54.37], [-1.65, 14.33, 54.23], [0.74, 0.73, 54.09], [-3.46, 9.87, 54.52], [3.52, 4.86, 53.5], [0.04, 6.99, 53.41], [2.01, 8.8, 52.88], [0.51, 10.99, 52.87], [-5.59, 13.11, 52.77], [7.41, 5.95, 52.48], [-3.83, 5.99, 52.2], [-0.9, 15.53, 52.0], [1.78, 15.12, 51.83], [2.55, 3.25, 51.62], [2.34, 12.52, 51.62], [3.56, 7.93, 51.01], [0.09, 3.69, 51.01], [-0.38, 10.58, 50.39], [-0.34, 1.23, 50.4], [-2.63, 11.99, 50.18], [-2.11, 14.65, 50.02], [-0.8, 8.1, 49.81], [4.15, 3.63, 49.55], [-6.92, 12.16, 49.25], [1.69, 11.78, 49.14], [3.32, 9.65, 49.09], [-2.99, 4.81, 48.61], [6.48, 6.94, 48.49], [-4.74, 8.93, 48.08], [2.61, 2.1, 47.95], [-0.66, 14.99, 47.81], [-3.21, 11.02, 47.73], [-0.19, 17.61, 47.49], [-0.09, 8.51, 47.38], [-1.53, 3.05, 47.14], [2.53, 8.09, 47.06], [-3.68, 6.83, 46.93], [0.96, 3.77, 46.79], [-0.9, 10.88, 46.39], [-4.37, 12.99, 46.27], [-2.4, 14.78, 45.78], [4.77, 4.79, 45.73], [-1.35, 6.93, 45.63], [3.0, 12.0, 45.33], [-8.24, 12.04, 45.06], [3.33, 9.36, 44.86], [6.01, 8.95, 44.69], [-1.86, 9.3, 44.48], [6.58, 6.35, 44.47], [-0.85, 13.98, 43.87], [-4.32, 9.74, 43.86], [3.86, 4.4, 43.25], [-4.75, 7.28, 43.25], [1.6, 5.81, 43.04], [2.12, 8.47, 42.87], [-5.21, 14.15, 42.67], [-0.26, 9.68, 42.4], [-2.69, 5.99, 42.1], [5.92, 5.6, 41.99], [-1.09, 15.7, 41.95], [-7.4, 10.86, 41.46], [2.07, 12.99, 41.35], [-0.51, 2.75, 40.93], [-1.8, 8.14, 40.8], [3.57, 8.82, 40.67], [1.02, 4.85, 40.59], [4.04, 11.44, 40.35], [-4.5, 14.56, 40.24], [-5.94, 9.1, 39.99], [-1.88, 14.13, 39.91], [0.55, 0.65, 39.79], [-3.45, 9.82, 39.65], [3.33, 4.71, 39.25], [-0.14, 6.82, 39.13], [1.83, 8.61, 38.64], [0.36, 10.84, 38.58], [-5.77, 12.98, 38.48], [7.23, 5.83, 38.18], [-4.01, 5.87, 37.91], [-1.08, 15.41, 37.71], [1.6, 15.0, 37.54], [2.37, 3.13, 37.33], [2.17, 12.4, 37.33], [3.38, 7.8, 36.72], [-0.09, 3.56, 36.71], [-0.56, 10.45, 36.1], [-0.52, 1.1, 36.11], [-2.81, 11.86, 35.89], [-2.29, 14.52, 35.73], [-0.98, 7.98, 35.52], [3.97, 3.5, 35.26], [-7.12, 12.02, 34.96], [1.5, 11.65, 34.83], [3.14, 9.55, 34.86], [-3.16, 4.68, 34.53], [6.27, 6.82, 34.23], [-4.74, 8.75, 33.95], [2.39, 2.01, 33.69], [-1.02, 14.84, 33.29], [-3.32, 10.91, 33.37], [-0.46, 17.42, 33.27], [-0.22, 8.41, 33.12], [-1.66, 3.0, 33.08], [2.4, 7.86, 32.89], [-3.85, 6.58, 32.77], [0.78, 3.7, 32.53], [-0.99, 10.7, 31.95], [-4.62, 12.95, 32.01], [-2.83, 14.79, 31.24], [4.65, 4.95, 30.98], [-1.47, 6.71, 31.51], [2.96, 11.77, 31.01], [-8.32, 11.93, 30.9], [3.32, 9.18, 30.82], [5.96, 9.11, 30.63], [-2.39, 8.99, 30.37], [6.63, 6.6, 30.18], [-4.76, 9.81, 30.23]], "relaxed_positions_A": [[-4.32, 6.59, 7.42], [-2.15, 7.8, 6.68], [-2.16, 9.18, 8.91], [-4.32, 10.71, 9.08], [-4.32, 6.15, 11.23], [-2.16, 7.68, 11.14], [-2.16, 9.17, 13.34], [-4.32, 10.69, 13.34], [4.32, 12.22, 15.5], [-2.16, 7.64, 15.5], [-2.16, 9.17, 17.66], [-4.32, 10.69, 17.66], [4.32, 12.22, 19.82], [-2.16, 7.64, 19.82], [-2.16, 9.17, 21.98], [-4.32, 10.69, 21.98], [4.38, 12.12, 24.19], [-2.12, 7.55, 24.07], [-2.28, 9.33, 25.98], [-4.38, 10.83, 26.16], [-4.63, 6.6, 28.49], [-2.18, 7.85, 28.18], [-4.32, 12.7, 7.42], [-2.15, 13.91, 6.68], [-2.16, 15.29, 8.91], [4.32, 4.6, 9.08], [-4.32, 12.26, 11.23], [-2.16, 13.8, 11.14], [-2.16, 15.28, 13.34], [4.32, 4.58, 13.34], [-4.32, 12.22, 15.5], [-2.16, 13.75, 15.5], [-2.16, 15.28, 17.66], [4.32, 4.58, 17.66], [-4.32, 12.22, 19.82], [-2.16, 13.75, 19.82], [-2.16, 15.28, 21.98], [4.32, 4.58, 21.98], [-4.34, 12.35, 24.02], [-2.17, 13.82, 24.24], [-2.29, 15.27, 26.56], [4.17, 4.47, 26.14], [-4.43, 12.05, 28.56], [-2.36, 13.82, 28.88], [0.0, 0.48, 7.42], [2.17, 1.69, 6.68], [2.17, 3.07, 8.91], [0.0, 4.6, 9.08], [0.01, 0.04, 11.23], [2.16, 1.57, 11.14], [2.16, 3.06, 13.34], [0.0, 4.58, 13.34], [0.0, 0.0, 15.5], [-6.48, 13.75, 15.5], [2.16, 3.06, 17.66], [0.0, 4.58, 17.66], [0.0, 0.0, 19.82], [2.16, 1.53, 19.82], [2.16, 3.06, 21.98], [0.0, 4.58, 21.98], [8.45, 6.15, 24.08], [2.03, 1.48, 24.07], [2.11, 2.84, 26.3], [0.06, 4.62, 26.48], [-8.15, 12.14, 27.81], [2.23, 1.61, 28.56], [0.0, 6.59, 7.42], [2.17, 7.8, 6.68], [2.17, 9.18, 8.91], [0.0, 10.71, 9.08], [0.01, 6.15, 11.23], [2.16, 7.68, 11.14], [2.16, 9.17, 13.34], [0.0, 10.69, 13.34], [0.0, 6.11, 15.5], [2.16, 7.64, 15.5], [2.16, 9.17, 17.66], [0.0, 10.69, 17.66], [0.0, 6.11, 19.82], [2.16, 7.64, 19.82], [2.16, 9.17, 21.98], [0.0, 10.69, 21.98], [0.06, 6.04, 24.2], [2.15, 7.7, 24.24], [2.27, 9.27, 26.39], [-0.02, 10.66, 26.26], [0.08, 6.54, 28.28], [2.35, 7.9, 28.77], [0.0, 12.7, 7.42], [2.17, 13.91, 6.68], [-6.48, 9.18, 8.91], [0.0, 16.82, 9.08], [0.01, 12.26, 11.23], [2.16, 13.8, 11.14], [2.16, 15.28, 13.34], [0.0, 16.8, 13.34], [0.0, 12.22, 15.5], [2.16, 13.75, 15.5], [2.16, 15.28, 17.66], [0.0, 16.8, 17.66], [0.0, 12.22, 19.82], [2.16, 13.75, 19.82], [2.16, 15.28, 21.98], [0.0, 16.8, 21.98], [-0.04, 12.25, 24.11], [2.22, 13.62, 24.01], [-6.37, 9.1, 26.07], [-0.03, 16.55, 25.98], [-0.19, 12.63, 27.91], [1.8, 14.11, 28.36], [4.33, 6.59, 7.42], [6.49, 7.8, 6.68], [-2.16, 3.07, 8.91], [4.32, 10.71, 9.08], [4.33, 6.15, 11.23], [6.49, 7.68, 11.14], [-2.16, 3.06, 13.34], [4.32, 10.69, 13.34], [4.32, 6.11, 15.5], [6.48, 7.64, 15.5], [-2.16, 3.06, 17.66], [4.32, 10.69, 17.66], [4.32, 6.11, 19.82], [6.48, 7.64, 19.82], [-2.16, 3.06, 21.98], [4.32, 10.69, 21.98], [4.33, 6.19, 24.1], [6.42, 7.8, 24.23], [-2.16, 3.14, 26.56], [4.37, 10.85, 26.54], [4.02, 5.84, 28.33], [6.53, 6.89, 27.79], [-0.84, 14.18, 58.14], [4.09, 4.68, 56.98], [-4.29, 8.42, 57.26], [1.75, 5.87, 57.27], [1.8, 8.36, 56.42], [-4.91, 14.38, 56.97], [-0.25, 9.74, 56.86], [-2.52, 5.98, 56.46], [6.22, 5.91, 56.55], [-0.96, 15.94, 56.38], [-7.24, 10.99, 55.82], [2.12, 13.03, 55.75], [-0.32, 2.83, 55.22], [-1.61, 8.11, 55.28], [3.8, 8.99, 54.92], [1.15, 4.91, 54.77], [4.18, 11.73, 54.73], [-4.23, 14.68, 54.48], [-5.97, 9.08, 54.39], [-1.64, 14.33, 54.25], [0.76, 0.72, 54.12], [-3.45, 9.87, 54.54], [3.53, 4.85, 53.52], [0.06, 6.99, 53.43], [2.02, 8.79, 52.9], [0.53, 10.99, 52.89], [-5.57, 13.11, 52.79], [7.42, 5.95, 52.5], [-3.82, 5.99, 52.22], [-0.89, 15.53, 52.02], [1.79, 15.12, 51.85], [2.56, 3.25, 51.64], [2.36, 12.52, 51.64], [3.58, 7.93, 51.03], [0.1, 3.69, 51.03], [-0.36, 10.57, 50.42], [-0.33, 1.23, 50.42], [-2.62, 11.99, 50.2], [-2.1, 14.64, 50.04], [-0.79, 8.1, 49.83], [4.16, 3.63, 49.57], [-6.91, 12.16, 49.27], [1.7, 11.77, 49.16], [3.33, 9.65, 49.11], [-2.98, 4.81, 48.63], [6.5, 6.94, 48.51], [-4.73, 8.93, 48.1], [2.62, 2.09, 47.97], [-0.65, 14.99, 47.83], [-3.2, 11.02, 47.75], [-0.18, 17.61, 47.51], [-0.08, 8.51, 47.4], [-1.52, 3.05, 47.16], [2.54, 8.08, 47.08], [-3.67, 6.82, 46.95], [0.97, 3.77, 46.82], [-0.89, 10.88, 46.41], [-4.36, 12.99, 46.29], [-2.39, 14.78, 45.8], [4.79, 4.79, 45.75], [-1.34, 6.93, 45.65], [3.01, 12.0, 45.35], [-8.23, 12.04, 45.08], [3.34, 9.36, 44.88], [6.02, 8.95, 44.71], [-1.85, 9.3, 44.5], [6.59, 6.35, 44.49], [-0.83, 13.98, 43.89], [-4.31, 9.73, 43.88], [3.87, 4.4, 43.27], [-4.74, 7.27, 43.27], [1.61, 5.81, 43.06], [2.13, 8.47, 42.89], [-5.2, 14.15, 42.69], [-0.25, 9.68, 42.42], [-2.68, 5.99, 42.13], [5.93, 5.6, 42.01], [-1.08, 15.69, 41.97], [-7.39, 10.86, 41.48], [2.09, 12.99, 41.37], [-0.5, 2.75, 40.95], [-1.79, 8.14, 40.82], [3.59, 8.82, 40.69], [1.03, 4.85, 40.61], [4.05, 11.44, 40.37], [-4.49, 14.55, 40.26], [-5.93, 9.1, 40.01], [-1.87, 14.13, 39.94], [0.56, 0.65, 39.81], [-3.44, 9.82, 39.67], [3.35, 4.7, 39.27], [-0.13, 6.81, 39.15], [1.85, 8.61, 38.66], [0.38, 10.84, 38.6], [-5.75, 12.98, 38.5], [7.24, 5.83, 38.21], [-4.0, 5.86, 37.93], [-1.07, 15.4, 37.73], [1.61, 15.0, 37.56], [2.38, 3.12, 37.35], [2.18, 12.39, 37.35], [3.4, 7.8, 36.74], [-0.08, 3.56, 36.73], [-0.54, 10.45, 36.12], [-0.51, 1.1, 36.13], [-2.8, 11.86, 35.91], [-2.28, 14.52, 35.75], [-0.97, 7.97, 35.54], [3.98, 3.5, 35.28], [-7.12, 12.02, 34.97], [1.51, 11.65, 34.85], [3.13, 9.54, 34.88], [-3.16, 4.68, 34.55], [6.29, 6.81, 34.23], [-4.74, 8.76, 33.96], [2.41, 1.99, 33.71], [-0.99, 14.84, 33.33], [-3.31, 10.92, 33.4], [-0.44, 17.42, 33.28], [-0.21, 8.43, 33.15], [-1.66, 3.01, 33.11], [2.4, 7.87, 32.9], [-3.84, 6.58, 32.79], [0.79, 3.66, 32.54], [-1.0, 10.7, 31.94], [-4.59, 12.96, 32.02], [-2.8, 14.81, 31.26], [4.65, 4.97, 30.98], [-1.48, 6.75, 31.52], [2.98, 11.78, 31.01], [-8.33, 11.9, 30.9], [3.32, 9.18, 30.83], [5.96, 9.13, 30.65], [-2.4, 8.98, 30.36], [6.62, 6.63, 30.21], [-4.77, 9.83, 30.25]], "largest_force_eV_per_A": 0.076}, "notes_on_the_results": {"warnings": ["The slab of Ga₇Te₁₀ carries a field, by which its levels are put 0.62 eV lower at the interface than in its middle. The values are less sure for that.", "Alone, the slab of Ga₇Te₁₀ has states deep in its gap, as a face that isn't fully reconstructed does. Its bare levels, the dipole and the work may therefore be far from a real surface's, and so may the line-up where the crystals hardly bond.", "In r²SCAN's narrower gaps the two crystals' bands overlap, so charge that passes between them may make the offsets too small.", "Alone, the slab of Ga₇Te₁₀ has rearranged, moving an atom of Ga by 1.4 Å. Its bare levels are that slab's, and the work is measured against it."]}, "run_times": ["structure search with the learned potential PET-MAD and D3 (268 atoms): 580 s on 16 vCPUs (AMD EPYC).", "r²SCAN+rVV10 potentials and edges of a bulk crystal in our DFT code, 2 runs (2 to 34 atoms): 6 to 32 s each on 16 vCPUs (Intel Xeon).", "HSE06 band edges of a bulk crystal in our DFT code (2 atoms): 11 s on 16 vCPUs (Intel Xeon).", "HSE06 band edges of a bulk crystal in our DFT code (34 atoms): 57 s on 60 vCPUs (AMD EPYC).", "r²SCAN+rVV10 relaxation of a slab in our DFT code (268 atoms): 1,091 s on 60 vCPUs (AMD EPYC).", "r²SCAN+rVV10 single point of a slab in our DFT code (268 atoms): 527 s on 60 vCPUs (AMD EPYC).", "r²SCAN+rVV10 relaxation of a slab in our DFT code, 2 runs (132 to 136 atoms): 213 to 455 s each on 16 vCPUs (AMD EPYC).", "r²SCAN+rVV10 single point of a slab in our DFT code, 2 runs (132 to 136 atoms): 170 to 219 s each on 16 vCPUs (AMD EPYC)."]}